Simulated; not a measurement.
{"formula": "Mg4Ir7Sb6", "space_group": "Im-3m", "property": "orbital make-up of the electronic states", "method": {"name": "r²SCAN, with Löwdin's projections of the states", "program": "our DFT code", "known_error": "In our tests on 61 crystals, our DFT code and VASP agreed within 0.05 eV on a centre and 1 point on a share nine times in ten, but another choice of orbitals often changes a share by 10 to 60% of itself, and typically moves a centre by 0.1 eV, or by 0.3 for an early metal's d and 0.7 for a metal's p."}, "notes": ["Our DFT code projects the states on free atoms' orbitals, made orthogonal by Löwdin's method, and our own script averages over energy, so counts and shares are approximate.", "A shell's centre is the mean energy of the middle 80% of its filled states, over all its element's atoms, and its marks are the means around their 10% and 90% points. Its count includes its share of the bonds, so a formally empty shell has one too.", "Energies are from the Fermi level, and states are counted down to −12 eV, or −17 for Sb 5s and Sb 5p. A shell may have gaps between its marks, so its centre is a mean and needn't be a level. Weight in a distant band can pull a mark far out, and the centre too.", "Densities of states are of both spins, and are converged to about 5%, except beside narrow peaks and in dips. Those at the Fermi level are averaged over about 0.1 eV, so beside a steep edge they take in its tail.", "The rest of the states lies in shells that aren't named, such as most elements' outer s, or in no orbital, as between the atoms. Most metals' empty p shells aren't projected on, so their neighbours' counts and shares take in part of that weight.", "These states are calculated without spin–orbit coupling, which would split Ir 5d and Sb 5p."], "values": {"filled_shells": {"Ir 5d": {"electrons_per_atom": 8.3, "centre_eV": -3.16, "lower_mark_eV": -5.7, "upper_mark_eV": -1.3}, "Sb 5s": {"electrons_per_atom": 1.6, "centre_eV": -10.96, "lower_mark_eV": -12.7, "upper_mark_eV": -5.7}, "Sb 5p": {"electrons_per_atom": 3.6, "centre_eV": -4.88, "lower_mark_eV": -7.5, "upper_mark_eV": -1.7}}, "states_at_the_fermi_level_per_eV_per_atom": 0.22, "mean_states_per_eV_per_atom_in_ranges_from_the_fermi_level": {"−1.5 to 0 eV": 0.49, "−0.3 to 0 eV": 0.25, "0 to 0.3 eV": 0.2, "0 to 1.5 eV": 0.37}, "shares_at_the_fermi_level_percent": {"Ir 5d": 53, "Sb 5p": 23, "Sb 5s": 4, "the rest": 20}, "states_at_the_fermi_level_per_eV_per_atom_of_its_element": {"Ir 5d": 0.29, "Sb 5s": 0.028, "Sb 5p": 0.15}}, "structure": {"cell": {"a": 8.523}, "sites": [["Mg", "8c", 0.25, 0.25, 0.25], ["Ir", "2a", 0, 0, 0], ["Ir", "12d", 0.25, 0, 0.5], ["Sb", "12e", 0.3132, 0, 0]], "relaxed_in": "r²SCAN", "starting_structure": "a guess, made by putting other elements into another crystal's structure, and relaxing or resizing it with learned potentials"}, "ground_state": {"method": "r²SCAN", "program": "our DFT code", "energy_above_hull_meV_per_atom": 64, "magnetic_order": "none"}, "notes_on_the_results": {"notes": ["Within 1.5 eV of the Fermi level the density of states, per eV and atom and averaged over about 0.1 eV, is highest (1.86) at −1.40 eV. It stays above half of that from −1.88 to −1.27 eV, which reaches beyond those 1.5 eV. Within 1.5 eV of the Fermi level it is lowest (0.18) at +0.15 eV."]}, "run_times": {"this_property": ["Our DFT code, r²SCAN single point with density of states (17 atoms, 6×6×6 k-mesh, 11×11×11 k-mesh for the density of states): 32 s on 16 vCPUs (Intel Xeon)."]}}